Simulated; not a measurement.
{"material": "amorphous Si₇₆Al₁₇Mg₇ oxide", "family": "silicate, aluminate and oxynitride glasses", "design": {"Al": 17, "Mg": 7, "Sr": 0, "La": 0, "Y": 0, "Sc": 0, "Ta": 0, "Ti": 0, "nitrogen": 0}, "nominal_atomic_percent": {"Si": 26.71, "Al": 5.97, "Mg": 2.46, "O": 64.85}, "method": "One small cell of this glass, which a learned potential quenched from the melt. r²SCAN in the DFT code relaxed the atoms without spin, in a cell whose volume the potential had set, and HSE06 was run on the result. A gap lies between a cell's highest filled and lowest empty levels at Γ, so tail and defect states count. The formation energy is from the elements' crystals and O₂ and N₂ molecules, with no correction. The quench is many orders of magnitude faster than any real melt's, and the glass has no hydrogen or pores, so a deposited film may be denser or lighter. This composition may crystallise or unmix when it is really melted.", "check_against_measurements": "None of these values has been checked against measurements.", "atoms_in_the_cell": {"Al": 6, "Mg": 2, "O": 53, "Si": 21}, "shows_crystalline_order": false, "formation_energy_ev_per_atom": -2.898, "r2scan_gap_ev": 4.797, "hse06_gap_ev": 5.892, "relaxation": {"converged": true, "steps": 6, "energy_change_ev": -0.081, "largest_force_left_ev_per_angstrom": 0.034}, "structure_from_the_learned_potential": {"cubic_cell_side_angstrom": 10.589, "positions_angstrom": {"Al": [[1.091, 10.159, 1.499], [0.264, 9.518, 6.169], [10.432, 2.418, 5.219], [9.774, 5.811, 2.272], [8.642, 10.122, 0.5], [6.139, 1.534, 7.401]], "Mg": [[8.794, 3.205, 3.035], [8.005, 9.179, 7.916]], "O": [[3.732, 7.116, 2.629], [5.395, 6.707, 9.834], [0.89, 10.398, 10.396], [3.356, 4.067, 6.383], [0.876, 5.285, 10.579], [0.803, 7.918, 9.854], [1.322, 4.359, 8.059], [6.803, 6.102, 1.314], [0.059, 2.892, 9.825], [8.787, 3.088, 5.034], [10.099, 0.644, 5.668], [5.681, 5.788, 3.704], [9.794, 2.819, 7.286], [9.604, 8.289, 3.511], [3.353, 0.587, 9.493], [9.109, 9.121, 6.238], [2.968, 6.861, 0.243], [5.54, 10.12, 10.515], [6.742, 3.702, 2.417], [0.748, 9.562, 7.799], [8.14, 10.429, 4.058], [3.267, 9.345, 0.909], [3.389, 5.931, 8.353], [6.267, 1.542, 9.1], [5.304, 1.895, 1.09], [1.931, 0.698, 2.444], [3.552, 3.218, 8.826], [3.823, 8.577, 9.056], [0.958, 3.734, 5.468], [3.003, 5.288, 4.246], [8.402, 5.427, 3.315], [7.356, 0.284, 6.695], [0.53, 6.27, 3.305], [7.745, 0.991, 0.526], [9.799, 6.313, 8.756], [9.897, 10.289, 1.89], [4.388, 1.303, 7.172], [4.225, 4.343, 2.138], [9.629, 6.84, 0.878], [8.468, 5.102, 6.889], [6.978, 2.942, 6.89], [2.678, 2.73, 3.914], [1.086, 8.57, 4.957], [9.785, 4.131, 1.563], [7.771, 9.123, 1.683], [7.489, 7.41, 7.86], [1.638, 1.774, 7.857], [1.581, 3.124, 1.448], [1.46, 8.439, 2.247], [9.215, 9.551, 9.496], [0.058, 2.258, 3.452], [7.584, 5.271, 9.405], [5.644, 4.187, 0.019]], "Si": [[0.308, 9.382, 9.317], [0.434, 3.811, 0.535], [10.532, 6.576, 10.166], [3.865, 6.994, 9.466], [0.586, 7.832, 3.62], [1.574, 2.205, 2.809], [2.942, 4.434, 7.913], [6.386, 5.596, 10.402], [8.402, 3.539, 6.573], [4.004, 9.834, 10.088], [8.29, 6.092, 8.175], [3.268, 1.677, 8.285], [8.549, 10.533, 5.626], [2.474, 3.947, 5.008], [6.915, 5.351, 2.748], [2.892, 7.863, 1.494], [8.773, 9.488, 2.862], [6.229, 1.032, 0.005], [4.134, 5.619, 3.17], [0.547, 2.95, 8.264], [5.398, 3.457, 1.423]]}}, "structure_relaxed_by_dft": {"cubic_cell_side_angstrom": 10.589, "positions_angstrom": {"Al": [[1.095, 10.177, 1.487], [0.261, 9.49, 6.161], [10.432, 2.411, 5.243], [9.745, 5.838, 2.253], [8.618, 10.111, 0.494], [6.13, 1.545, 7.382]], "Mg": [[8.813, 3.254, 3.058], [8.015, 9.146, 7.886]], "O": [[3.71, 7.108, 2.655], [5.415, 6.692, 9.824], [0.901, 10.409, 10.381], [3.356, 4.042, 6.404], [0.87, 5.297, 10.579], [0.792, 7.922, 9.866], [1.318, 4.366, 8.07], [6.811, 6.083, 1.311], [0.079, 2.897, 9.836], [8.785, 3.083, 5.057], [10.115, 0.63, 5.657], [5.676, 5.795, 3.717], [9.802, 2.804, 7.295], [9.604, 8.281, 3.472], [3.377, 0.583, 9.487], [9.109, 9.104, 6.216], [3.006, 6.857, 0.26], [5.552, 10.118, 10.504], [6.734, 3.708, 2.427], [0.735, 9.552, 7.795], [8.159, 10.439, 4.045], [3.282, 9.35, 0.917], [3.385, 5.927, 8.364], [6.242, 1.545, 9.088], [5.289, 1.89, 1.09], [1.921, 0.704, 2.458], [3.546, 3.222, 8.841], [3.841, 8.568, 9.064], [0.955, 3.726, 5.486], [3.005, 5.27, 4.268], [8.389, 5.432, 3.321], [7.369, 0.288, 6.681], [0.524, 6.268, 3.281], [7.731, 0.989, 0.516], [9.789, 6.345, 8.737], [9.892, 10.286, 1.856], [4.382, 1.322, 7.154], [4.235, 4.356, 2.135], [9.599, 6.846, 0.851], [8.477, 5.107, 6.891], [6.968, 2.968, 6.903], [2.672, 2.72, 3.933], [1.098, 8.568, 4.934], [9.783, 4.147, 1.558], [7.751, 9.126, 1.69], [7.459, 7.394, 7.872], [1.656, 1.787, 7.865], [1.576, 3.129, 1.46], [1.454, 8.446, 2.227], [9.208, 9.538, 9.493], [0.054, 2.277, 3.461], [7.611, 5.258, 9.41], [5.663, 4.162, 0.007]], "Si": [[0.304, 9.379, 9.319], [0.442, 3.83, 0.54], [10.521, 6.575, 10.15], [3.881, 6.986, 9.473], [0.577, 7.827, 3.608], [1.573, 2.212, 2.821], [2.936, 4.433, 7.928], [6.406, 5.578, 10.399], [8.401, 3.541, 6.592], [4.016, 9.826, 10.089], [8.281, 6.095, 8.175], [3.287, 1.685, 8.286], [8.558, 10.518, 5.618], [2.474, 3.929, 5.034], [6.9, 5.36, 2.751], [2.9, 7.874, 1.503], [8.772, 9.498, 2.845], [6.211, 1.042, 10.584], [4.13, 5.616, 3.19], [0.554, 2.954, 8.272], [5.399, 3.456, 1.422]]}}, "run_times": ["a learned potential's quench at 7 K/ps in LAMMPS, 4 melts to a run, 4 runs (401 atoms): 4,045 to 4,812 s each on 4 vCPUs (AMD EPYC).", "a learned potential's quench of 6 small cells in LAMMPS (77 atoms): 207 s on 4 vCPUs (AMD EPYC).", "r²SCAN relaxation, 6 runs (77 to 82 atoms): 17 to 160 s each on 16 vCPUs (AMD EPYC, Intel Xeon).", "r²SCAN single point, 6 runs (77 to 82 atoms): 8 to 16 s each on 16 vCPUs (Intel Xeon).", "HSE06 single point, 6 runs (77 to 82 atoms): 17 to 57 s each on 16 vCPUs (AMD EPYC, Intel Xeon)."]}